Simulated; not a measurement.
{"material": "P4mm PbTiO₃(100) on R-3m RbLuSe₂(11-20)", "family": "junctions of semiconductors and insulators", "design": {"substrate": "RbLuSe2", "film": "PbTiO3", "fit": 1}, "method": "One abrupt interface between two stoichiometric slabs in vacuum, at 0 K, with the film strained to the substrate. Indices are on the axes of each space group's standard setting. Each crystal was relaxed beforehand in r²SCAN+rVV10 in VASP. The learned potential PET-MAD ranked its faces and endings, and with D3 chose the arrangement, and but for magnetic metals and some other magnets set the film's thinning and inner displacements and each slab's far face, which DFT holds as they are. r²SCAN+rVV10 in our DFT code (PAW, 480 eV, dipole correction) relaxed up to 6 Å on each side of the interface, and the same atoms of each slab alone, for up to three pairs of endings. The values are those of the pair with the highest work of separation less the cost of its two cuts, which is the potential's less what the bare slabs gain in DFT. Band edges are those of the unstrained bulk crystals in HSE06, plus any spin–orbit shift from r²SCAN in VASP, lined up by the atoms' potentials in each slab's middle, and followed to the interface along any field there.", "check_against_measurements": {"summary": "The valence offsets were compared with published measurements on 103 pairs, whatever face was measured, and the conduction offsets on 40, many of them derived from measured gaps. They were 0.91 and 0.93 eV off (root mean square). Half of the valence offsets were within 0.38 eV, but 19 missed by over 1 eV, and the worst by 3.9 eV. Sorted afterwards, those with a face that is said to be made neutral by a partly filled plane, or with a warning of a field, did no better than predicting no change, and those with a gap of over 6 eV were about 1.2 eV off. The work and the dipole are unchecked. About a fifth of the library was added after this comparison: most of its magnets, ordered alloys and semimetals, every crystal of over 24 atoms, and those with Pr, Nd or a noble gas.", "properties": {"valence offset": {"bar": "missed, with a mean error in a change of 0.92 eV, against a bar of 0.35 and 1.76 for predicting no change", "least_change_taken_as_resolved": "0.95 eV"}, "conduction offset": {"bar": "missed, with a mean error in a change of 0.70 eV, against a bar of 0.35 and 1.42 for predicting no change", "least_change_taken_as_resolved": "0.95 eV"}}}, "known_limit": "Where our DFT code holds a lanthanide's 4f shell in the core, it uses pslibrary's PAW files with an added f projector. That projector was set by agreement with VASP, so a repeat in VASP isn't wholly independent.", "warnings": ["The 4f electrons of Lu are held in the core, as for a trivalent atom, by pslibrary's PAW files with an added f projector that was set by agreement with VASP.", "Nothing tests how far the two crystals would react in time, or whether this interface could be grown. Other faces, endings or oxygen contents can give very different values."], "caution": "Some of these results are doubtful; see the notes after them.", "substrate": {"formula": "RbLuSe2", "space_group": "R-3m", "lattice_lengths_A": [4.111, 4.111, 23.668], "face": "(11-20)", "cells_in_the_ending": 1, "outer_planes_before_relaxing": "RbLuSe₂, RbLuSe₂ at 2.1 Å", "on_the_relaxed_bare_face": "each element's outermost atom lies at a depth of 0.0 Å for Rb, 0.3 Å for Se and 0.9 Å for Lu", "hse06_gap_eV": 2.65, "r2scan_rvv10_gap_without_spin_orbit_coupling_eV": 2.34, "spin_orbit_coupling_included": true, "bare_ionisation_energy_eV": 4.86, "bare_electron_affinity_eV": 2.21}, "film": {"formula": "PbTiO3", "space_group": "P4mm", "lattice_lengths_A": [3.895, 3.895, 4.133], "face": "(100)", "cells_in_the_ending": 1, "outer_planes_before_relaxing": "TiO₂, PbO at 1.9 Å", "on_the_relaxed_bare_face": "each element's outermost atom lies at a depth of 0.0 Å for O, 0.2 Å for Ti and 1.8 Å for Pb", "note": "The lattice lengths are the unstrained crystal's, and the bare levels the strained film's.", "hse06_gap_eV": 2.86, "r2scan_rvv10_gap_without_spin_orbit_coupling_eV": 2.0, "spin_orbit_coupling_included": true, "bare_ionisation_energy_eV": 6.11, "bare_electron_affinity_eV": 3.26}, "fit": "7 cells of PbTiO₃(100) on 2 of RbLuSe₂(11-20), with [01-2] along [2-201], in 112.4 Å² and 247 atoms; the film is strained by +2.5% and −2.8% in the plane and +0.1% along its normal", "values": {"valence_offset_eV": -1.48, "conduction_offset_eV": -1.27, "work_of_separation_J_per_m2": 0.93, "shortest_distance_across_A": 2.12, "interface_dipole_eV": -0.22, "alignment": "staggered (type II), with the lower conduction edge in PbTiO₃ and the higher valence edge in RbLuSe₂"}, "standard_errors": {}, "definitions": {"valence_offset_eV": "The film's valence edge less the substrate's.", "conduction_offset_eV": "The film's conduction edge less the substrate's.", "work_of_separation_J_per_m2": "The energy to part the interface into two relaxed slabs, with the film still strained.", "shortest_distance_across_A": "The shortest distance between an atom of the substrate and one of the film.", "interface_dipole_eV": "How far joining raises the film's levels against the substrate's, from where a common vacuum level puts them."}, "search": ["the learned potential PET-MAD, with D3's dispersion, relaxed 32 placings of 2 pairs of endings, and has a work of separation of 1.01 J/m² for this one", "RbLuSe₂ ends, before relaxing and in one cell of its face, in RbLuSe₂, RbLuSe₂ at 2.1 Å", "PbTiO₃ ends, before relaxing and in one cell of its face, in TiO₂, PbO at 1.9 Å"], "other_endings": ["in the same DFT with PbTiO₃ ending in PbO, TiO₂ at 1.9 Å, which ranks 0.38 J/m² behind: valence offset −0.89 eV, conduction offset −0.69 eV, dipole −0.62 eV and work of separation 0.55 J/m², with a bare ionisation energy of 5.14 eV for PbTiO₃ and O–Lu nearest across (its joined cell's furthest atom, of O, moved 0.93 Å; less sure, for the start of a reaction or of mixing)"], "bonding": "shortest distance across 2.12 Å (O–Lu, the film's atom first); contacts within 1.17 times their covalent radii and 0.7 Å of both atoms' shortest: O–Lu 4.5 per nm² at 2.12–2.64 Å, Ti–Se 3.6 per nm² at 2.49–2.59 Å, O–Rb 2.7 per nm² at 2.76–3.08 Å, Ti–Rb 1.8 per nm² at 3.05–3.37 Å", "structure": {"cell_A": [[-4.747, 7.889, 0.0], [-9.494, -7.889, 0.0], [0.0, 0.0, 50.4]], "symbols": "Rb Lu Se Se Rb Lu Se Se Rb Lu Se Se Rb Lu Se Se Rb Lu Se Se Rb Lu Se Se Rb Lu Se Se Rb Lu Se Se Rb Lu Se Se Rb Lu Se Se Rb Lu Se Se Rb Lu Se Se Rb Lu Se Se Rb Lu Se Se Rb Lu Se Se Rb Lu Se Se Rb Lu Se Se Rb Lu Se Se Pb O Ti O O Pb O Ti O O Pb O Ti O O Pb O Ti O O Pb O Ti O O Pb O Ti O O Pb O Ti O O Pb O Ti O O Pb O Ti O O Pb O Ti O O Pb O Ti O O Pb O Ti O O Pb O Ti O O Pb O Ti O O Pb O Ti O O Pb O Ti O O Pb O Ti O O Pb O Ti O O Pb O Ti O O Pb O Ti O O Pb O Ti O O Pb O Ti O O Pb O Ti O O Pb O Ti O O Pb O Ti O O Pb O Ti O O Pb O Ti O O Pb O Ti O O Pb O Ti O O Pb O Ti O O Pb O Ti O O Pb O Ti O O Pb O Ti O O Pb O Ti O O Pb O Ti O O", "substrate_atoms": 72, "positions_from_the_learned_potential_A": [[-14.24, -0.0, 6.79], [-2.38, 3.95, 7.63], [-4.55, 2.53, 7.06], [-9.69, -2.53, 7.06], [-3.56, -0.0, 9.08], [-8.31, -3.94, 9.06], [-10.61, -5.58, 9.3], [-3.64, 5.58, 9.3], [-14.24, -0.0, 11.34], [-2.37, 3.95, 11.35], [-4.74, 2.43, 11.26], [-9.5, -2.43, 11.26], [-3.56, 0.0, 13.34], [-8.31, -3.94, 13.34], [-10.68, -5.47, 13.34], [-3.56, 5.47, 13.34], [-0.0, 0.0, 15.4], [-2.37, 3.94, 15.4], [-4.75, 2.42, 15.4], [-9.49, -2.42, 15.4], [-3.56, 0.0, 17.45], [-8.31, -3.94, 17.45], [-10.68, -5.47, 17.45], [-3.56, 5.47, 17.45], [-4.73, 7.85, 19.55], [-2.39, 3.94, 19.62], [-4.78, 2.45, 19.49], [-9.47, -2.42, 19.51], [-3.63, 0.16, 21.6], [-8.36, -4.05, 21.55], [-10.69, -5.5, 21.53], [-3.52, 5.43, 21.67], [-7.21, -0.11, 23.39], [-2.5, 3.77, 24.3], [-4.94, 2.47, 23.58], [-9.56, -2.62, 23.55], [-7.12, -0.0, 6.79], [-4.75, -3.94, 7.63], [-6.93, -5.36, 7.06], [-7.32, 5.36, 7.06], [-10.68, -0.0, 9.08], [-5.93, 3.94, 9.06], [-8.23, 2.31, 9.3], [-6.01, -2.31, 9.3], [-7.12, -0.0, 11.34], [-4.75, -3.94, 11.35], [-7.11, -5.46, 11.26], [-7.13, 5.46, 11.26], [-10.68, 0.0, 13.34], [-5.93, 3.94, 13.34], [-8.31, 2.42, 13.34], [-5.93, -2.42, 13.34], [-7.12, 0.0, 15.4], [-4.75, -3.94, 15.4], [-7.12, -5.47, 15.4], [-7.12, 5.47, 15.4], [-10.68, 0.0, 17.45], [-5.93, 3.94, 17.45], [-8.31, 2.42, 17.45], [-5.93, -2.42, 17.45], [-7.11, 0.02, 19.46], [-9.48, 3.94, 19.49], [-7.09, -5.52, 19.48], [-7.15, 5.52, 19.45], [-10.63, -0.11, 21.66], [-5.92, 4.08, 21.58], [-8.25, 2.42, 21.49], [-6.0, -2.41, 21.48], [-9.35, -7.76, 23.43], [-4.67, -3.82, 23.37], [-6.83, -5.49, 23.6], [-7.25, 5.69, 23.44], [-7.71, 2.45, 43.59], [-10.78, 2.45, 43.61], [-10.57, 2.2, 41.76], [-9.01, 1.32, 41.75], [-5.03, -3.76, 41.73], [-7.73, 2.64, 39.73], [-10.78, 2.45, 39.76], [-10.53, 2.28, 37.82], [-9.08, 1.24, 37.82], [-5.03, -3.8, 37.82], [-7.71, 2.74, 35.87], [-10.79, 2.41, 35.87], [-10.53, 2.28, 33.92], [-9.08, 1.24, 33.92], [-5.03, -3.8, 33.92], [-7.71, 2.74, 31.97], [-10.79, 2.41, 31.97], [-10.59, 2.32, 30.11], [-9.13, 1.31, 30.02], [-5.03, -3.81, 29.96], [-7.71, 2.92, 28.18], [-10.77, 2.13, 27.41], [-10.58, 1.44, 25.71], [-8.85, 1.07, 25.49], [-4.79, -3.35, 25.46], [-6.35, -3.19, 43.59], [-9.42, -3.18, 43.61], [-9.21, -3.43, 41.76], [-7.65, -4.32, 41.75], [-8.42, -1.51, 41.73], [-6.37, -2.99, 39.73], [-9.43, -3.19, 39.76], [-9.17, -3.35, 37.82], [-7.72, -4.4, 37.82], [-8.42, -1.54, 37.82], [-6.35, -2.9, 35.87], [-9.43, -3.22, 35.87], [-9.17, -3.35, 33.92], [-7.72, -4.4, 33.92], [-8.42, -1.54, 33.92], [-6.35, -2.9, 31.97], [-9.43, -3.22, 31.97], [-9.2, -3.44, 29.98], [-7.67, -4.45, 29.82], [-8.4, -1.5, 30.05], [-6.31, -2.94, 27.23], [-9.58, -3.14, 28.17], [-9.32, -2.96, 26.07], [-8.2, -4.31, 26.23], [-8.39, -1.44, 26.36], [-9.74, -0.93, 43.59], [-12.81, -0.93, 43.61], [-12.6, -1.18, 41.76], [-11.04, -2.07, 41.75], [-11.81, 0.74, 41.73], [-9.76, -0.74, 39.73], [-12.82, -0.94, 39.76], [-12.56, -1.1, 37.82], [-11.11, -2.15, 37.82], [-11.81, 0.71, 37.82], [-9.74, -0.65, 35.87], [-12.82, -0.97, 35.87], [-12.56, -1.1, 33.92], [-11.11, -2.15, 33.92], [-11.81, 0.71, 33.92], [-9.74, -0.65, 31.97], [-12.82, -0.97, 31.97], [-12.61, -1.1, 30.09], [-11.08, -2.04, 30.14], [-11.79, 0.73, 29.93], [-9.89, -0.66, 28.38], [-12.72, -1.36, 28.04], [-12.76, -1.41, 26.24], [-11.25, -2.89, 26.06], [-11.53, -0.1, 25.69], [-8.38, -6.57, 43.59], [-1.96, 1.33, 43.61], [-1.75, 1.08, 41.76], [-0.19, 0.19, 41.75], [-10.45, -4.89, 41.73], [-8.41, -6.37, 39.73], [-1.97, 1.32, 39.76], [-1.71, 1.16, 37.82], [-0.26, 0.11, 37.82], [-10.45, -4.92, 37.82], [-8.38, -6.28, 35.87], [-1.97, 1.29, 35.87], [-1.71, 1.16, 33.92], [-0.26, 0.11, 33.92], [-10.45, -4.92, 33.92], [-8.38, -6.28, 31.97], [-1.97, 1.29, 31.97], [-1.72, 1.08, 30.03], [-0.21, 0.1, 30.03], [-10.38, -4.94, 30.11], [-8.35, -5.95, 27.94], [-1.73, 1.38, 28.03], [-1.56, 0.87, 26.23], [-4.78, 7.72, 26.16], [-1.34, 2.11, 25.0], [-2.28, 3.58, 43.59], [-5.35, 3.58, 43.61], [-5.14, 3.33, 41.76], [-3.58, 2.44, 41.75], [-4.35, 5.25, 41.73], [-2.3, 3.77, 39.73], [-5.36, 3.57, 39.76], [-5.1, 3.41, 37.82], [-3.65, 2.36, 37.82], [-4.35, 5.22, 37.82], [-11.77, -4.03, 35.87], [-5.36, 3.54, 35.87], [-5.1, 3.41, 33.92], [-3.65, 2.36, 33.92], [-4.35, 5.22, 33.92], [-11.77, -4.03, 31.97], [-5.36, 3.54, 31.97], [-5.07, 3.31, 30.05], [-3.6, 2.33, 30.05], [-4.34, 5.24, 30.13], [-2.45, 3.81, 28.12], [-5.28, 3.66, 28.17], [-5.19, 3.34, 26.01], [-3.61, 2.58, 26.34], [-4.18, 5.04, 25.46], [-5.67, 5.83, 43.59], [-3.99, -2.05, 43.61], [-3.78, -2.31, 41.76], [-6.97, 4.7, 41.75], [-2.99, -0.38, 41.73], [-5.7, 6.03, 39.73], [-4.0, -2.06, 39.76], [-3.75, -2.23, 37.82], [-7.05, 4.62, 37.82], [-2.99, -0.42, 37.82], [-5.67, 6.12, 35.87], [-4.01, -2.09, 35.87], [-3.75, -2.23, 33.92], [-7.05, 4.62, 33.92], [-2.99, -0.42, 33.92], [-5.67, 6.12, 31.97], [-4.01, -2.09, 31.97], [-3.88, -2.21, 29.95], [-7.1, 4.7, 29.96], [-2.93, -0.42, 29.97], [-5.79, 6.02, 28.33], [-3.95, -2.1, 27.92], [-3.39, -2.23, 26.02], [-6.77, 4.62, 26.33], [-2.93, -0.36, 26.04], [-4.32, 0.2, 43.59], [-7.39, 0.2, 43.61], [-7.18, -0.05, 41.76], [-5.62, -0.94, 41.75], [-6.38, 1.87, 41.73], [-4.34, 0.39, 39.73], [-7.39, 0.19, 39.76], [-7.14, 0.03, 37.82], [-5.69, -1.02, 37.82], [-6.38, 1.84, 37.82], [-4.32, 0.48, 35.87], [-7.4, 0.16, 35.87], [-7.14, 0.03, 33.92], [-5.69, -1.02, 33.92], [-6.38, 1.84, 33.92], [-4.32, 0.48, 31.97], [-7.4, 0.16, 31.97], [-7.13, -0.04, 30.09], [-5.63, -0.98, 30.0], [-6.39, 1.89, 30.04], [-4.41, 0.47, 27.74], [-7.51, 0.29, 28.21], [-7.31, 0.22, 26.43], [-5.84, -0.75, 26.11], [-6.38, 1.9, 26.38]], "relaxed_positions_A": [[-14.24, -0.0, 6.79], [-2.38, 3.95, 7.63], [-4.55, 2.53, 7.06], [-9.69, -2.53, 7.06], [-3.56, -0.0, 9.08], [-8.31, -3.94, 9.06], [-10.61, -5.58, 9.3], [-3.64, 5.58, 9.3], [-14.24, -0.0, 11.34], [-2.37, 3.95, 11.35], [-4.74, 2.43, 11.26], [-9.5, -2.43, 11.26], [-3.56, 0.0, 13.34], [-8.31, -3.94, 13.34], [-10.68, -5.47, 13.34], [-3.56, 5.47, 13.34], [0.0, 0.0, 15.4], [-2.37, 3.94, 15.4], [-4.75, 2.42, 15.4], [-9.49, -2.42, 15.4], [-3.56, 0.0, 17.45], [-8.31, -3.94, 17.45], [-10.68, -5.47, 17.45], [-3.56, 5.47, 17.45], [-4.74, 7.86, 19.52], [-2.38, 3.95, 19.57], [-4.77, 2.46, 19.51], [-9.47, -2.43, 19.52], [-3.63, 0.14, 21.57], [-8.37, -4.03, 21.51], [-10.7, -5.47, 21.55], [-3.52, 5.42, 21.68], [-7.16, -0.09, 23.39], [-2.46, 3.76, 24.29], [-4.92, 2.47, 23.58], [-9.53, -2.62, 23.56], [-7.12, -0.0, 6.79], [-4.75, -3.94, 7.63], [-6.93, -5.36, 7.06], [-7.32, 5.36, 7.06], [-10.68, -0.0, 9.08], [-5.93, 3.94, 9.06], [-8.23, 2.31, 9.3], [-6.01, -2.31, 9.3], [-7.12, -0.0, 11.34], [-4.75, -3.94, 11.35], [-7.11, -5.46, 11.26], [-7.13, 5.46, 11.26], [-10.68, 0.0, 13.34], [-5.93, 3.94, 13.34], [-8.31, 2.42, 13.34], [-5.93, -2.42, 13.34], [-7.12, 0.0, 15.4], [-4.75, -3.94, 15.4], [-7.12, -5.47, 15.4], [-7.12, 5.47, 15.4], [-10.68, 0.0, 17.45], [-5.93, 3.94, 17.45], [-8.31, 2.42, 17.45], [-5.93, -2.42, 17.45], [-7.12, 0.02, 19.44], [-9.48, 3.94, 19.45], [-7.1, -5.51, 19.5], [-7.15, 5.5, 19.48], [-10.64, -0.09, 21.67], [-5.91, 4.06, 21.54], [-8.25, 2.44, 21.5], [-6.0, -2.43, 21.47], [-9.35, -7.76, 23.42], [-4.69, -3.83, 23.35], [-6.84, -5.48, 23.66], [-7.25, 5.69, 23.46], [-7.71, 2.45, 43.59], [-10.78, 2.46, 43.62], [-10.57, 2.21, 41.77], [-9.01, 1.32, 41.76], [-5.03, -3.76, 41.74], [-7.73, 2.65, 39.74], [-10.79, 2.45, 39.76], [-10.53, 2.29, 37.83], [-9.08, 1.24, 37.83], [-5.03, -3.79, 37.83], [-7.71, 2.74, 35.88], [-10.79, 2.42, 35.88], [-10.53, 2.29, 33.93], [-9.08, 1.24, 33.93], [-5.03, -3.79, 33.93], [-7.71, 2.74, 31.98], [-10.79, 2.42, 31.98], [-10.59, 2.31, 30.11], [-9.12, 1.32, 30.04], [-5.04, -3.81, 29.96], [-7.71, 2.91, 28.13], [-10.75, 2.12, 27.39], [-10.57, 1.42, 25.71], [-8.83, 1.07, 25.47], [-4.76, -3.34, 25.43], [-6.35, -3.18, 43.59], [-9.42, -3.18, 43.62], [-9.21, -3.43, 41.77], [-7.66, -4.32, 41.76], [-8.42, -1.51, 41.74], [-6.38, -2.99, 39.74], [-9.43, -3.19, 39.76], [-9.18, -3.35, 37.83], [-7.73, -4.4, 37.83], [-8.42, -1.54, 37.83], [-6.35, -2.9, 35.88], [-9.44, -3.22, 35.88], [-9.18, -3.35, 33.93], [-7.73, -4.4, 33.93], [-8.42, -1.54, 33.93], [-6.35, -2.9, 31.98], [-9.44, -3.22, 31.98], [-9.21, -3.44, 29.97], [-7.68, -4.45, 29.8], [-8.4, -1.5, 30.07], [-6.3, -2.96, 27.24], [-9.61, -3.13, 28.18], [-9.33, -2.95, 26.05], [-8.21, -4.29, 26.26], [-8.39, -1.44, 26.4], [-9.75, -0.93, 43.59], [-12.82, -0.92, 43.62], [-12.6, -1.18, 41.77], [-11.05, -2.06, 41.76], [-11.81, 0.75, 41.74], [-9.77, -0.73, 39.74], [-12.82, -0.93, 39.76], [-12.57, -1.1, 37.83], [-11.12, -2.14, 37.83], [-11.81, 0.71, 37.83], [-9.74, -0.64, 35.88], [-12.83, -0.96, 35.88], [-12.57, -1.1, 33.93], [-11.12, -2.14, 33.93], [-11.81, 0.71, 33.93], [-9.74, -0.64, 31.98], [-12.83, -0.96, 31.98], [-12.62, -1.13, 30.08], [-11.09, -2.04, 30.16], [-11.78, 0.74, 29.93], [-9.89, -0.67, 28.36], [-12.71, -1.38, 28.03], [-12.76, -1.43, 26.23], [-11.26, -2.92, 26.03], [-11.51, -0.14, 25.71], [-8.39, -6.56, 43.59], [-1.96, 1.33, 43.62], [-1.75, 1.08, 41.77], [-0.2, 0.19, 41.76], [-10.46, -4.89, 41.74], [-8.41, -6.37, 39.74], [-1.97, 1.32, 39.76], [-1.72, 1.16, 37.83], [-0.27, 0.11, 37.83], [-10.45, -4.92, 37.83], [-8.39, -6.28, 35.88], [-1.98, 1.29, 35.88], [-1.72, 1.16, 33.93], [-0.27, 0.11, 33.93], [-10.45, -4.92, 33.93], [-8.39, -6.28, 31.98], [-1.98, 1.29, 31.98], [-1.73, 1.07, 30.03], [-0.21, 0.11, 30.04], [-10.39, -4.93, 30.12], [-8.34, -5.98, 27.95], [-1.71, 1.38, 28.03], [-1.54, 0.85, 26.24], [-4.77, 7.7, 26.15], [-1.35, 2.11, 25.01], [-2.29, 3.58, 43.59], [-5.36, 3.58, 43.62], [-5.15, 3.33, 41.77], [-3.59, 2.45, 41.76], [-4.35, 5.26, 41.74], [-2.31, 3.77, 39.74], [-5.36, 3.58, 39.76], [-5.11, 3.41, 37.83], [-3.66, 2.37, 37.83], [-4.35, 5.22, 37.83], [-11.78, -4.02, 35.88], [-5.37, 3.54, 35.88], [-5.11, 3.41, 33.93], [-3.66, 2.37, 33.93], [-4.35, 5.22, 33.93], [-11.78, -4.02, 31.98], [-5.37, 3.54, 31.98], [-5.1, 3.3, 30.04], [-3.6, 2.34, 30.05], [-4.33, 5.24, 30.14], [-2.47, 3.8, 28.13], [-5.27, 3.66, 28.19], [-5.18, 3.34, 25.93], [-3.62, 2.57, 26.34], [-4.18, 5.02, 25.45], [-5.68, 5.83, 43.59], [-4.0, -2.05, 43.62], [-3.79, -2.3, 41.77], [-6.98, 4.7, 41.76], [-3.0, -0.38, 41.74], [-5.7, 6.03, 39.74], [-4.0, -2.06, 39.76], [-3.75, -2.22, 37.83], [-7.05, 4.62, 37.83], [-3.0, -0.41, 37.83], [-5.68, 6.12, 35.88], [-4.01, -2.09, 35.88], [-3.75, -2.22, 33.93], [-7.05, 4.62, 33.93], [-3.0, -0.41, 33.93], [-5.68, 6.12, 31.98], [-4.01, -2.09, 31.98], [-3.9, -2.22, 29.9], [-7.09, 4.7, 29.98], [-2.93, -0.41, 29.98], [-5.82, 5.99, 28.31], [-3.94, -2.1, 27.95], [-3.36, -2.24, 25.91], [-6.77, 4.59, 26.35], [-2.93, -0.36, 26.06], [-4.32, 0.2, 43.59], [-7.39, 0.2, 43.62], [-7.18, -0.05, 41.77], [-5.62, -0.94, 41.76], [-6.39, 1.88, 41.74], [-4.34, 0.39, 39.74], [-7.4, 0.19, 39.76], [-7.14, 0.03, 37.83], [-5.69, -1.02, 37.83], [-6.39, 1.84, 37.83], [-4.32, 0.48, 35.88], [-7.4, 0.16, 35.88], [-7.14, 0.03, 33.93], [-5.69, -1.02, 33.93], [-6.39, 1.84, 33.93], [-4.32, 0.48, 31.98], [-7.4, 0.16, 31.98], [-7.13, -0.03, 30.08], [-5.64, -0.98, 30.01], [-6.39, 1.88, 30.05], [-4.42, 0.49, 27.71], [-7.51, 0.3, 28.21], [-7.31, 0.21, 26.42], [-5.84, -0.75, 26.09], [-6.36, 1.89, 26.38]], "largest_force_eV_per_A": 0.042}, "notes_on_the_results": {"warnings": ["The joined cell has rearranged, moving an atom of O in PbTiO₃ by 1.5 Å, and another search could end elsewhere.", "The crystals have begun to react or mix, and the values include that. These atoms have lost at least half of their shortest bonds to their own crystal, and are bonded to the other: 2 O of PbTiO₃ (from Ti to Lu)."]}, "run_times": ["structure search with the learned potential PET-MAD and D3 (247 atoms): 1,261 s on 16 vCPUs (AMD EPYC).", "r²SCAN+rVV10 potentials and edges of a bulk crystal in our DFT code (4 atoms): 6 s on 16 vCPUs (AMD EPYC).", "HSE06 band edges of a bulk crystal in our DFT code (4 atoms): 39 s on 16 vCPUs (AMD EPYC).", "r²SCAN+rVV10 potentials and edges of a bulk crystal in our DFT code (5 atoms): 4 s on 16 vCPUs (AMD EPYC).", "HSE06 band edges of a bulk crystal in our DFT code (5 atoms): 10 s on 16 vCPUs (AMD EPYC).", "r²SCAN+rVV10 relaxation of a slab in our DFT code, 5 runs (72 to 247 atoms): 232 to 14,264 s each on 16 vCPUs (AMD EPYC, Intel Xeon).", "r²SCAN+rVV10 single point of a slab in our DFT code, 2 runs (247 atoms): 761 to 2,294 s each on 60 vCPUs (AMD EPYC, Intel Xeon).", "r²SCAN+rVV10 single point of a slab in our DFT code (72 atoms): 260 s on 16 vCPUs (AMD EPYC).", "r²SCAN+rVV10 relaxation of a slab in our DFT code, 2 runs (175 atoms): 216 to 241 s each on 16 vCPUs (AMD EPYC).", "r²SCAN+rVV10 single point of a slab in our DFT code, 2 runs (175 atoms): 214 to 223 s each on 16 vCPUs (AMD EPYC)."]}